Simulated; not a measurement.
{"material": "P6₃/mcm Sc₅Ge₃(10-10) on Fd-3m Co₃O₄(110)", "family": "metals on semiconductors and insulators", "design": {"substrate": "Co3O4", "film": "Sc5Ge3", "fit": 1}, "method": "One abrupt interface between two stoichiometric slabs in vacuum, at 0 K, with the film strained to the substrate. Indices are on the axes of each space group's standard setting. Each crystal was relaxed beforehand in r²SCAN+rVV10 in VASP. The learned potential PET-MAD ranked its faces and endings, and with D3 chose the arrangement, and but for magnetic metals and some other magnets set the film's thinning and inner displacements and each slab's far face, which DFT holds as they are. r²SCAN+rVV10 in our DFT code (PAW, 480 eV, dipole correction) relaxed up to 6 Å on each side of the interface, and the same atoms of each slab alone, for up to three pairs of endings. The values are those of the pair with the highest work of separation less the cost of its two cuts, which is the potential's less what the bare slabs gain in DFT. Band edges are those of the unstrained bulk crystals in HSE06, plus any spin–orbit shift from r²SCAN in VASP, lined up by the atoms' potentials in each slab's middle, and followed to the interface along any field there.", "check_against_measurements": {"summary": "The barriers were compared with published measurements on 249 pairs, whatever face was measured and with a pair's two barriers related by its measured gap, and were 0.45 eV off for electrons and 0.53 for holes (root mean square), with the largest misses on wide gaps. Their differences between two substrates under one metal beat predicting none, though for electrons only narrowly without the gaps of over 5 eV, but those between two metals on one substrate didn't: they were 0.44 eV off against 0.38, though 70% of those measured at 0.2 eV or more had the right sign. The works were compared with those of 62 pairs, mostly from liquid drops on ceramics or glass and then raised by 28% (the median by which the solid metals' calculated surface energies exceed their liquids' measured surface tensions), and were 0.76 J/m² too high on average, most of all on nitrides, SiC and diamond, and their differences were worse than predicting none (1.04 against 0.54 J/m²). The dipole is unchecked. Where two metals' barriers were calculated to differ by 0.65 eV or more, the measured difference was typically a third of that, so a ranking of metals is the calculation's, and may not hold in real contacts. The 25 electron barriers that were calculated at 0.6 eV or less, with 1.5 eV or more for holes, were 0.5 eV too low on average. About a fifth of the library was added after this comparison: most of its magnets, ordered alloys and semimetals, every crystal of over 24 atoms, and those with Pr, Nd or a noble gas. Eleven electron barriers with those metals, seven of them Cr's, were then 0.77 eV off, or 0.43 without Cr on BN, which was 2.2 eV too low. Three more were stopped unfinished.", "properties": {"electron barrier": {"bar": "missed, with an error in a change of substrate of 0.63 eV, against a bar of 0.40 and 1.31 for predicting no change", "least_change_taken_as_resolved": "0.65 eV"}, "hole barrier": {"bar": "missed, with an error in a change of substrate of 0.80 eV, against a bar of 0.40 and 1.71 for predicting no change", "least_change_taken_as_resolved": "0.8 eV"}}, "failed": {"a barrier's change between two metals on one substrate": "an error of 0.44 eV, against a bar of 0.40 and 0.38 for predicting no change", "work of separation": "an error in a change of 1.04 J/m², against a bar of 0.45 and 0.54 for predicting no change"}}, "known_limit": "Against measurements of liquid metals on crystals with a gap, this method's works of separation did worse than predicting no change. They are those of ideal, clean faces, and can be many times the measured ones, above all on diamond, SiC and nitrides. Our DFT code often warns that a k-mesh, which is shifted off Γ, lacks the crystal's symmetry. For 107 bulk crystals with that warning, the HSE06 gaps were within 0.1 eV of VASP's. Its effect on the slabs is untested.", "warnings": ["HSE06 can miss a magnet's gap by over 1 eV. It makes those of iron(III)'s and chromium(III)'s oxides too wide, and those of manganese(II)'s compounds too narrow.", "Nothing tests how far the two crystals would react in time, or whether this interface could be grown. Other faces, endings or oxygen contents can give very different values."], "caution": "Some of these results are doubtful; see the notes after them.", "substrate": {"formula": "Co3O4", "space_group": "Fd-3m", "lattice_lengths_A": [8.024, 8.024, 8.024], "face": "(110)", "cells_in_the_ending": 1, "outer_planes_before_relaxing": "CoO₂, Co₄O₄ at 1.6 Å, Co₂O₄ at 3.0 Å (the cut goes through a plane of Co₂O₄, and leaves it partly filled, with CoO₂)", "on_the_relaxed_bare_face": "each element's outermost atom lies at a depth of 0.0 Å for O and 0.2 Å for Co", "space_group_note": "The group is that without the spins. The cell was relaxed in a magnetic order of lower symmetry.", "hse06_gap_eV": 3.2, "r2scan_rvv10_gap_without_spin_orbit_coupling_eV": 1.04, "spin_orbit_coupling_included": false, "bare_ionisation_energy_eV": 7.04, "bare_electron_affinity_eV": 3.84}, "film": {"formula": "Sc5Ge3", "space_group": "P6_3/mcm", "lattice_lengths_A": [7.926, 7.926, 5.889], "face": "(10-10)", "cells_in_the_ending": 1, "outer_planes_before_relaxing": "Sc₂, Sc₂ at 0.6 Å, Ge₂ at 1.0 Å, Ge₂ at 2.5 Å", "on_the_relaxed_bare_face": "each element's outermost atom lies at a depth of 0.0 Å for Sc and 0.6 Å for Ge", "note": "The lattice lengths are the unstrained crystal's, and the bare levels the strained film's.", "bare_work_function_eV": 3.17}, "fit": "1 cell of Sc₅Ge₃(10-10) on 1 of Co₃O₄(110), with [0001] along [1-10], in 45.5 Å² and 144 atoms; the film is strained by +1.2% and −3.6% in the plane and +0.5% along its normal", "values": {"electron_barrier_eV": 1.37, "hole_barrier_eV": 1.83, "work_of_separation_J_per_m2": 4.23, "shortest_distance_across_A": 1.98, "interface_dipole_eV": -2.04}, "standard_errors": {}, "definitions": {"electron_barrier_eV": "The substrate's conduction edge less the Fermi level.", "hole_barrier_eV": "The Fermi level less the substrate's valence edge.", "work_of_separation_J_per_m2": "The energy to part the interface into two relaxed slabs, with the film still strained.", "shortest_distance_across_A": "The shortest distance between an atom of the substrate and one of the film.", "interface_dipole_eV": "How far joining raises the film's levels against the substrate's, from where a common vacuum level puts them."}, "search": ["the learned potential PET-MAD, with D3's dispersion, relaxed 30 placings of 3 pairs of endings, and has a work of separation of 4.14 J/m² for this one", "Co₃O₄ ends, before relaxing and in one cell of its face, in CoO₂, Co₄O₄ at 1.6 Å, Co₂O₄ at 3.0 Å (the cut goes through a plane of Co₂O₄, and leaves it partly filled, with CoO₂)", "Sc₅Ge₃ ends, before relaxing and in one cell of its face, in Sc₂, Sc₂ at 0.6 Å, Ge₂ at 1.0 Å, Ge₂ at 2.5 Å", "the potential has no spin, and was given Ni in place of Co", "in the search, magnetic Co₃O₄ kept its bulk's structure throughout"], "other_endings": ["2 more pairs of endings gave no result in DFT"], "bonding": "shortest distance across 1.98 Å (Sc–O, the film's atom first); contacts within 1.17 times their covalent radii and 0.7 Å of both atoms' shortest: Sc–O 15.4 per nm² at 1.98–2.25 Å, Ge–Co 2.2 per nm² at 2.32 Å, Sc–Co 4.4 per nm² at 2.53–2.55 Å", "magnetism": ["bulk Co₃O₄ is antiferromagnetic, with 2.5 µB on Co, which came lowest from 2 collinear starts in VASP's r²SCAN before it was relaxed, by 16 meV for each magnetic atom; longer and non-collinear orders weren't tried, and the real crystal's may differ", "in our DFT code's spheres, which differ from VASP's, its magnetic atoms nearest the interface have 2.2 µB on Co, against 2.2 to 2.3 µB on Co at the bare face; inside the slab they have 2.3 µB on Co", "Co₃O₄'s cells are counted as magnetic ones, and its slab's moments needn't cancel", "with spins started as in the bulk, the joined cell has 6.0 µB, and its parts 4.0"], "moments_of_the_structures_atoms_bohr_magnetons": [0.51, 2.57, 0.15, 2.6, -2.31, -0.2, -0.2, 0.06, 0.22, 0.06, 0.22, -0.09, 0.08, 0.09, -0.01, 0.07, -0.05, 2.33, -2.32, 0.0, 0.0, -0.05, 0.05, -0.05, 0.05, -0.05, 0.05, 0.0, -0.0, 0.05, -0.05, 2.33, -2.33, 0.0, 0.0, -0.05, 0.05, -0.05, 0.05, -0.05, 0.05, 0.0, 0.0, 0.05, -0.05, 2.33, -2.33, 0.0, 0.0, -0.05, 0.05, -0.05, 0.05, -0.05, 0.05, 0.0, 0.0, 0.05, -0.05, 2.33, -2.33, -0.0, -0.0, -0.05, 0.05, -0.05, 0.05, -0.05, 0.05, 0.0, 0.0, 0.05, -0.05, 2.33, -2.32, 0.0, 0.0, -0.05, 0.05, -0.05, 0.05, -0.05, 0.05, 0.0, 0.0, 0.05, -0.05, 2.31, -2.35, -0.0, -0.0, -0.05, 0.05, -0.04, 0.05, -0.03, 0.05, -0.0, 0.02, 0.02, -0.06, 2.21, -2.16, 0.31, -0.61, 0.02, 0.08, -0.03, 0.15, 0.01, 1.71, 0.04, 0.0, 0.0, -0.0, 0.0, -0.0, 0.0, 0.04, -0.04, 0.0, 0.0, -0.0, -0.0, 0.02, -0.04, -0.01, 0.0, 0.03, -0.01, -0.0, -0.0, 0.03, -0.01, 0.05, 0.06, 0.01, -0.02, 0.01, -0.0, -0.01, 0.0, -0.01, -0.03], "structure": {"cell_A": [[5.674, 0.0, 0.0], [0.0, 8.024, 0.0], [0.0, 0.0, 50.4]], "symbols": "O Co O Co Co Co Co O O O O O O Co Co O O Co Co Co Co O O O O O O Co Co O O Co Co Co Co O O O O O O Co Co O O Co Co Co Co O O O O O O Co Co O O Co Co Co Co O O O O O O Co Co O O Co Co Co Co O O O O O O Co Co O O Co Co Co Co O O O O O O Co Co O O Co Co Co Co O O O O O Co O Sc Sc Ge Ge Sc Sc Sc Sc Ge Ge Ge Ge Sc Sc Sc Sc Sc Sc Ge Ge Sc Sc Sc Sc Ge Ge Ge Ge Sc Sc Sc Sc", "substrate_atoms": 112, "positions_from_the_learned_potential_A": [[0.0, 0.9, 7.28], [0.0, 7.02, 7.43], [0.0, 5.12, 7.57], [0.0, 2.01, 8.85], [2.84, 0.0, 8.85], [4.26, 5.01, 8.85], [1.42, 5.01, 8.85], [1.27, 6.92, 8.85], [1.56, 3.11, 8.85], [4.4, 6.92, 8.85], [4.11, 3.11, 8.85], [0.0, 5.12, 10.12], [2.84, 4.91, 10.12], [2.84, 3.01, 10.26], [0.0, 7.02, 10.26], [0.0, 0.9, 10.41], [2.84, 1.11, 10.41], [2.84, 6.02, 11.68], [0.0, 4.01, 11.68], [1.42, 1.0, 11.68], [4.26, 1.0, 11.68], [4.11, 2.91, 11.68], [4.4, 7.12, 11.68], [1.56, 2.91, 11.68], [1.27, 7.12, 11.68], [2.84, 1.11, 12.95], [0.0, 0.9, 12.95], [5.67, 7.02, 13.1], [2.84, 3.01, 13.1], [2.84, 4.91, 13.25], [0.0, 5.12, 13.25], [0.0, 2.01, 14.52], [2.84, 0.0, 14.52], [4.26, 5.01, 14.52], [1.42, 5.01, 14.52], [1.27, 6.92, 14.52], [1.56, 3.11, 14.52], [4.4, 6.92, 14.52], [4.11, 3.11, 14.52], [5.67, 5.12, 15.79], [2.84, 4.91, 15.79], [2.84, 3.01, 15.94], [5.67, 7.02, 15.94], [0.0, 0.9, 16.08], [2.84, 1.11, 16.08], [2.84, 6.02, 17.36], [5.67, 4.01, 17.36], [1.42, 1.0, 17.36], [4.26, 1.0, 17.36], [4.11, 2.91, 17.36], [4.4, 7.12, 17.36], [1.56, 2.91, 17.36], [1.27, 7.12, 17.36], [2.84, 1.11, 18.63], [5.67, 0.9, 18.63], [0.0, 7.02, 18.77], [2.84, 3.01, 18.77], [2.84, 4.91, 18.92], [5.67, 5.12, 18.92], [5.67, 2.01, 20.19], [2.84, 0.0, 20.19], [4.26, 5.01, 20.19], [1.42, 5.01, 20.19], [1.27, 6.92, 20.19], [1.56, 3.11, 20.19], [4.4, 6.92, 20.19], [4.11, 3.11, 20.19], [0.0, 5.12, 21.46], [2.84, 4.91, 21.46], [2.84, 3.01, 21.61], [0.0, 7.02, 21.61], [5.67, 0.9, 21.76], [2.84, 1.11, 21.76], [2.84, 6.02, 23.03], [0.0, 4.01, 23.03], [1.42, 1.0, 23.03], [4.26, 1.0, 23.03], [4.11, 2.91, 23.03], [4.4, 7.12, 23.03], [1.56, 2.91, 23.03], [1.27, 7.12, 23.03], [2.84, 1.11, 24.3], [0.0, 0.9, 24.3], [0.0, 7.02, 24.45], [2.84, 3.01, 24.45], [2.84, 4.91, 24.59], [0.0, 5.12, 24.59], [0.0, 2.01, 25.87], [2.84, 0.0, 25.87], [4.26, 5.01, 25.87], [1.42, 5.01, 25.87], [1.27, 6.92, 25.87], [1.56, 3.11, 25.87], [4.4, 6.92, 25.87], [4.11, 3.11, 25.87], [0.0, 5.12, 27.14], [2.84, 4.91, 27.14], [2.84, 3.01, 27.28], [0.0, 7.02, 27.28], [0.0, 0.9, 27.43], [2.84, 1.11, 27.43], [2.84, 6.02, 28.7], [0.0, 4.01, 28.7], [1.42, 1.0, 28.7], [4.26, 1.0, 28.7], [4.11, 2.91, 28.7], [4.4, 7.12, 28.7], [1.56, 2.91, 28.7], [1.27, 7.12, 28.7], [2.84, 1.11, 29.98], [2.84, 3.01, 30.12], [2.84, 4.91, 30.27], [0.25, 6.35, 43.12], [3.08, 2.86, 43.12], [0.24, 3.61, 43.0], [3.08, 5.59, 43.0], [0.25, 1.58, 41.39], [3.08, 7.63, 41.39], [1.66, 4.6, 40.76], [4.5, 4.6, 40.76], [3.08, 2.13, 40.47], [0.25, 7.07, 40.47], [0.25, 3.03, 38.87], [3.08, 6.17, 38.87], [1.67, 0.59, 38.51], [4.5, 0.59, 38.51], [3.08, 3.64, 37.89], [0.24, 5.57, 37.89], [0.24, 2.66, 36.22], [3.08, 6.55, 36.22], [0.24, 7.72, 36.22], [3.08, 1.48, 36.22], [0.22, 5.57, 34.58], [3.09, 3.69, 34.65], [1.67, 0.55, 33.9], [4.51, 0.56, 33.92], [3.13, 6.17, 33.56], [0.19, 3.01, 33.53], [0.24, 7.06, 32.01], [3.15, 2.26, 32.3], [1.6, 4.65, 31.8], [4.45, 4.57, 31.55], [3.3, 7.37, 30.71], [0.4, 1.68, 30.92]], "relaxed_positions_A": [[0.0, 0.9, 7.28], [0.0, 7.02, 7.43], [0.0, 5.12, 7.57], [0.0, 2.01, 8.85], [2.84, 0.0, 8.85], [4.26, 5.01, 8.85], [1.42, 5.01, 8.85], [1.27, 6.92, 8.85], [1.56, 3.11, 8.85], [4.4, 6.92, 8.85], [4.11, 3.11, 8.85], [0.0, 5.12, 10.12], [2.84, 4.91, 10.12], [2.84, 3.01, 10.26], [0.0, 7.02, 10.26], [0.0, 0.9, 10.41], [2.84, 1.11, 10.41], [2.84, 6.02, 11.68], [0.0, 4.01, 11.68], [1.42, 1.0, 11.68], [4.26, 1.0, 11.68], [4.11, 2.91, 11.68], [4.4, 7.12, 11.68], [1.56, 2.91, 11.68], [1.27, 7.12, 11.68], [2.84, 1.11, 12.95], [0.0, 0.9, 12.95], [5.67, 7.02, 13.1], [2.84, 3.01, 13.1], [2.84, 4.91, 13.25], [0.0, 5.12, 13.25], [0.0, 2.01, 14.52], [2.84, 0.0, 14.52], [4.26, 5.01, 14.52], [1.42, 5.01, 14.52], [1.27, 6.92, 14.52], [1.56, 3.11, 14.52], [4.4, 6.92, 14.52], [4.11, 3.11, 14.52], [5.67, 5.12, 15.79], [2.84, 4.91, 15.79], [2.84, 3.01, 15.94], [5.67, 7.02, 15.94], [0.0, 0.9, 16.08], [2.84, 1.11, 16.08], [2.84, 6.02, 17.36], [5.67, 4.01, 17.36], [1.42, 1.0, 17.36], [4.26, 1.0, 17.36], [4.11, 2.91, 17.36], [4.4, 7.12, 17.36], [1.56, 2.91, 17.36], [1.27, 7.12, 17.36], [2.84, 1.11, 18.63], [5.67, 0.9, 18.63], [0.0, 7.02, 18.77], [2.84, 3.01, 18.77], [2.84, 4.91, 18.92], [5.67, 5.12, 18.92], [5.67, 2.01, 20.19], [2.84, 0.0, 20.19], [4.26, 5.01, 20.19], [1.42, 5.01, 20.19], [1.27, 6.92, 20.19], [1.56, 3.11, 20.19], [4.4, 6.92, 20.19], [4.11, 3.11, 20.19], [0.0, 5.12, 21.46], [2.84, 4.91, 21.46], [2.84, 3.01, 21.61], [0.0, 7.02, 21.61], [5.67, 0.9, 21.76], [2.84, 1.11, 21.76], [2.84, 6.02, 23.03], [0.0, 4.01, 23.03], [1.42, 1.0, 23.03], [4.26, 1.0, 23.03], [4.11, 2.91, 23.03], [4.4, 7.12, 23.03], [1.56, 2.91, 23.03], [1.27, 7.12, 23.03], [2.84, 1.11, 24.3], [0.0, 0.9, 24.3], [0.0, 7.02, 24.45], [2.84, 3.01, 24.45], [2.84, 4.91, 24.59], [0.0, 5.12, 24.59], [-0.0, 2.06, 25.8], [2.83, 0.01, 25.9], [4.25, 5.02, 25.87], [1.42, 5.01, 25.87], [1.26, 6.9, 25.85], [1.57, 3.12, 25.89], [4.39, 6.91, 25.85], [4.09, 3.12, 25.87], [-0.0, 5.11, 27.16], [2.84, 4.93, 27.13], [2.86, 3.03, 27.32], [0.0, 7.0, 27.26], [0.13, 0.86, 27.27], [2.93, 1.17, 27.46], [2.78, 5.99, 28.68], [0.16, 4.13, 28.85], [1.37, 0.91, 28.62], [4.53, 1.14, 28.57], [4.28, 3.0, 28.58], [4.39, 7.24, 28.69], [1.57, 2.86, 28.9], [1.33, 7.11, 28.52], [2.35, 0.84, 30.22], [3.4, 2.61, 30.2], [3.36, 5.66, 30.53], [0.53, 6.62, 43.32], [3.36, 3.14, 43.33], [0.52, 3.89, 43.21], [3.36, 5.87, 43.21], [0.53, 1.85, 41.6], [3.36, 7.91, 41.6], [1.95, 4.88, 40.97], [4.78, 4.88, 40.97], [3.36, 2.41, 40.68], [0.53, 7.35, 40.68], [0.53, 3.31, 39.08], [3.37, 6.45, 39.08], [1.95, 0.87, 38.71], [4.78, 0.87, 38.72], [3.36, 3.91, 38.1], [0.53, 5.85, 38.1], [0.53, 2.94, 36.43], [3.36, 6.82, 36.43], [0.52, 8.0, 36.43], [3.37, 1.76, 36.43], [0.5, 5.81, 34.78], [3.35, 3.98, 34.83], [1.93, 0.71, 34.14], [4.77, 0.98, 34.09], [3.5, 6.47, 33.73], [0.66, 3.29, 33.65], [0.32, 7.27, 32.39], [3.18, 2.6, 32.51], [1.88, 5.11, 31.72], [4.7, 4.72, 31.75], [3.94, 7.71, 30.57], [0.82, 1.99, 30.84]], "largest_force_eV_per_A": 0.332}, "notes_on_the_results": {"warnings": ["Alone, the slab of Co₃O₄ has states deep in its gap, as a face that isn't fully reconstructed does. Its bare levels, the dipole and the work may therefore be far from a real surface's, and so may the line-up where the crystals hardly bond.", "The crystals have begun to react or mix, and the values include that. These atoms have lost at least half of their shortest bonds to their own crystal, and are bonded to the other: 1 O of Co₃O₄ (from Co to Sc) and 1 Sc of Sc₅Ge₃ (from Ge to O).", "Relaxation hadn't settled in the joined cell (0.33 eV/Å)."]}, "run_times": ["structure search with the learned potential PET-MAD and D3 (144 atoms): 282 s on 16 vCPUs (Intel Xeon).", "r²SCAN+rVV10 potentials and edges of a bulk crystal in our DFT code (14 atoms): 15 s on 16 vCPUs (AMD EPYC).", "HSE06 band edges of a bulk crystal in our DFT code (14 atoms): 31 s on 16 vCPUs (AMD EPYC).", "r²SCAN+rVV10 relaxation of a slab in our DFT code, 8 runs (32 to 144 atoms): 32 to 4,840 s each on 16 vCPUs (AMD EPYC, Intel Xeon).", "r²SCAN+rVV10 single point of a slab in our DFT code, 2 runs (112 to 144 atoms): 361 to 2,125 s each on 60 vCPUs (AMD EPYC, Intel Xeon).", "r²SCAN+rVV10 single point of a slab in our DFT code, 3 runs (32 atoms): 22 to 61 s each on 16 vCPUs (AMD EPYC, Intel Xeon).", "r²SCAN+rVV10 relaxation of a slab in our DFT code, with no result, 2 runs: 12,554 to 17,627 s each on 16 vCPUs (AMD EPYC)."]}